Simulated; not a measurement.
{"formula": "La9Bi5O5", "space_group": "P4/n", "property": "Bader charges", "method": {"name": "r²SCAN+rVV10, with Bader's analysis of the density", "program": "our DFT code", "known_error": "In our tests on over 100 crystals, our DFT code's and VASP's mean charges of an element differed by 0.01 e in the median, and by about 0.3 e at most, in perchlorates, where our DFT code's match a calculation with all the electrons."}, "notes": ["Sites are numbered by element in the order of the structure's list, and are given only where an element's atoms differ by 0.05 e or more.", "A Bader charge is not an oxidation state: in a salt it's usually smaller, and in an alloy it also counts how the atoms share the space.", "Our own script averages the atoms' charges, and gives any maximum of the density on a bond between two like atoms of a non-metal or metalloid to those atoms.", "Electrons between the atoms, as in an electride, count as an atom's unless the density has a maximum there.", "The values leave out spin–orbit coupling."], "values": {"mean_charges_e": {"La": 1.71, "Bi": -1.69, "O": -1.4}, "charges_of_unlike_sites_e": {"La1": 1.59, "La2": 1.87, "La3": 1.59}, "mean_basin_volumes_Å3": {"La": 23.2, "Bi": 47.9, "O": 14.6}}, "structure": {"origin_choice": 2, "cell": {"a": 10.518, "c": 9.427}, "sites": [["La", "2c", 0.25, 0.25, 0.1724], ["La", "8g", 0.0227, 0.169, 0.5021], ["La", "8g", 0.0461, 0.646, 0.1591], ["Bi", "2c", 0.25, 0.25, 0.808], ["Bi", "8g", 0.0534, 0.6529, 0.7981], ["O", "2c", 0.25, 0.25, 0.4273], ["O", "8g", 0.0248, 0.6285, 0.411]], "relaxed_in": "r²SCAN+rVV10", "starting_structure": "a guess, made by putting other elements into another crystal's structure, and relaxing or resizing it with learned potentials"}, "ground_state": {"method": "r²SCAN+rVV10", "program": "our DFT code", "energy_above_hull_meV_per_atom": 0, "magnetic_order": "none"}, "run_times": {"this_property": ["Our DFT code, r²SCAN+rVV10 single point with Bader charges (38 atoms, 96 k-points): 74 s on 16 vCPUs (AMD EPYC)."]}}